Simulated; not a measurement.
{"material": "P-3m1 Sm₂O₂S(01-11) on Pnma MoO₃(100)", "family": "junctions of semiconductors and insulators", "design": {"substrate": "MoO3", "film": "Sm2O2S", "fit": 1}, "method": "One abrupt interface between two stoichiometric slabs in vacuum, at 0 K, with the film strained to the substrate. Indices are on the axes of each space group's standard setting. Each crystal was relaxed beforehand in r²SCAN+rVV10 in VASP. The learned potential PET-MAD ranked its faces and endings, and with D3 chose the arrangement, and but for magnetic metals and some other magnets set the film's thinning and inner displacements and each slab's far face, which DFT holds as they are. r²SCAN+rVV10 in our DFT code (PAW, 480 eV, dipole correction) relaxed up to 6 Å on each side of the interface, and the same atoms of each slab alone, for up to three pairs of endings. The values are those of the pair with the highest work of separation less the cost of its two cuts, which is the potential's less what the bare slabs gain in DFT. Band edges are those of the unstrained bulk crystals in HSE06, plus any spin–orbit shift from r²SCAN in VASP, lined up by the atoms' potentials in each slab's middle, and followed to the interface along any field there.", "check_against_measurements": {"summary": "The valence offsets were compared with published measurements on 103 pairs, whatever face was measured, and the conduction offsets on 40, many of them derived from measured gaps. They were 0.91 and 0.93 eV off (root mean square). Half of the valence offsets were within 0.38 eV, but 19 missed by over 1 eV, and the worst by 3.9 eV. Sorted afterwards, those with a face that is said to be made neutral by a partly filled plane, or with a warning of a field, did no better than predicting no change, and those with a gap of over 6 eV were about 1.2 eV off. The work and the dipole are unchecked. About a fifth of the library was added after this comparison: most of its magnets, ordered alloys and semimetals, every crystal of over 24 atoms, and those with Pr, Nd or a noble gas.", "properties": {"valence offset": {"bar": "missed, with a mean error in a change of 0.92 eV, against a bar of 0.35 and 1.76 for predicting no change", "least_change_taken_as_resolved": "0.95 eV"}, "conduction offset": {"bar": "missed, with a mean error in a change of 0.70 eV, against a bar of 0.35 and 1.42 for predicting no change", "least_change_taken_as_resolved": "0.95 eV"}}}, "known_limit": "Where our DFT code holds a lanthanide's 4f shell in the core, it uses pslibrary's PAW files with an added f projector. That projector was set by agreement with VASP, so a repeat in VASP isn't wholly independent.", "warnings": ["The 4f electrons of Sm are held in the core, as for a trivalent atom, by pslibrary's PAW files with an added f projector that was set by agreement with VASP.", "Nothing tests how far the two crystals would react in time, or whether this interface could be grown. Other faces, endings or oxygen contents can give very different values."], "caution": "Some of these results are doubtful; see the notes after them.", "substrate": {"formula": "MoO3", "space_group": "Pnma", "lattice_lengths_A": [13.616, 3.687, 3.901], "face": "(100)", "cells_in_the_ending": 1, "outer_planes_before_relaxing": "O, MoO at 1.8 Å, O at 2.2 Å", "on_the_relaxed_bare_face": "each element's outermost atom lies at a depth of 0.0 Å for O and 1.7 Å for Mo", "hse06_gap_eV": 3.2, "r2scan_rvv10_gap_without_spin_orbit_coupling_eV": 2.25, "spin_orbit_coupling_included": true, "bare_ionisation_energy_eV": 9.57, "bare_electron_affinity_eV": 6.37}, "film": {"formula": "Sm2O2S", "space_group": "P-3m1", "lattice_lengths_A": [3.892, 3.892, 6.72], "face": "(01-11)", "cells_in_the_ending": 1, "outer_planes_before_relaxing": "O, SmS at 0.8 Å, Sm at 1.0 Å, O at 1.8 Å", "on_the_relaxed_bare_face": "each element's outermost atom lies at a depth of 0.0 Å for O, 0.6 Å for Sm and 0.6 Å for S", "note": "The lattice lengths are the unstrained crystal's, and the bare levels the strained film's.", "hse06_gap_eV": 3.93, "r2scan_rvv10_gap_without_spin_orbit_coupling_eV": 3.23, "spin_orbit_coupling_included": true, "bare_ionisation_energy_eV": 5.84, "bare_electron_affinity_eV": 1.91}, "fit": "2 cells of Sm₂O₂S(01-11) on 4 of MoO₃(100), with [2-1-10] along [001], in 57.5 Å² and 156 atoms; the film is strained by +0.2% and −1.9% in the plane and +0.9% along its normal", "values": {"valence_offset_eV": 2.82, "conduction_offset_eV": 3.55, "work_of_separation_J_per_m2": 0.51, "shortest_distance_across_A": 2.53, "interface_dipole_eV": -0.91, "alignment": "staggered (type II), with the lower conduction edge in MoO₃ and the higher valence edge in Sm₂O₂S"}, "standard_errors": {"valence_offset_eV": 0.2, "conduction_offset_eV": 0.2, "interface_dipole_eV": 0.2}, "definitions": {"valence_offset_eV": "The film's valence edge less the substrate's.", "conduction_offset_eV": "The film's conduction edge less the substrate's.", "work_of_separation_J_per_m2": "The energy to part the interface into two relaxed slabs, with the film still strained.", "shortest_distance_across_A": "The shortest distance between an atom of the substrate and one of the film.", "interface_dipole_eV": "How far joining raises the film's levels against the substrate's, from where a common vacuum level puts them.", "standard_errors": "Rough allowances for tied endings, a field in a slab, charge in r²SCAN's bands or a semimetal's gap on the k-mesh. They aren't statistical, and leave out the method's own error."}, "search": ["the learned potential PET-MAD, with D3's dispersion, relaxed 32 placings, and has a work of separation of 0.79 J/m² for this one", "MoO₃ ends, before relaxing and in one cell of its face, in O, MoO at 1.8 Å, O at 2.2 Å", "Sm₂O₂S ends, before relaxing and in one cell of its face, in O, SmS at 0.8 Å, Sm at 1.0 Å, O at 1.8 Å", "the potential has no spin, and was given Y in place of Sm"], "other_endings": [], "bonding": "shortest distance across 2.53 Å (Sm–O, the film's atom first); contacts within 1.17 times their covalent radii and 0.7 Å of both atoms' shortest: Sm–O 7.0 per nm² at 2.53–2.70 Å", "structure": {"cell_A": [[0.0, 3.901, 0.0], [-14.747, 0.0, 0.0], [0.0, 0.0, 51.2]], "symbols": "O Mo O O O O Mo O O Mo O O O O Mo O O Mo O O O O Mo O O Mo O O O O Mo O O Mo O O O O Mo O O Mo O O O O Mo O O Mo O O O O Mo O O Mo O O O O Mo O O Mo O O O O Mo O O Mo O O O O Mo O O Mo O O O O Mo O O Mo O O O O Mo O O Sm S Sm O O Sm S Sm O O Sm S Sm O O Sm S Sm O O Sm S Sm O O Sm S Sm O O Sm S Sm O O Sm S Sm O O Sm S Sm O O Sm S Sm O O Sm S Sm O O Sm S Sm O", "substrate_atoms": 96, "positions_from_the_learned_potential_A": [[-10.14, 0.11, 6.79], [-10.14, 0.28, 8.44], [-10.14, 2.02, 8.66], [-8.3, 3.89, 8.98], [-10.14, 0.0, 10.82], [-8.3, 1.88, 11.12], [-8.3, 3.61, 11.35], [-8.3, 3.77, 13.01], [-10.14, 1.82, 13.61], [-10.14, 1.65, 15.27], [-10.14, 3.82, 15.5], [-8.3, 1.95, 15.8], [-10.14, 1.95, 17.62], [-8.3, 0.08, 17.93], [-8.3, 2.25, 18.15], [-8.3, 2.08, 19.82], [-10.14, 0.13, 20.42], [-10.14, 0.26, 22.07], [-10.14, 2.0, 22.34], [-8.3, 3.85, 22.67], [-10.15, 3.86, 24.58], [-8.3, 1.77, 24.74], [-8.29, 3.49, 24.98], [-8.28, 3.55, 26.67], [-6.45, 0.11, 6.79], [-6.45, 0.28, 8.44], [-6.46, 2.02, 8.66], [-4.61, 3.89, 8.98], [-6.46, 0.0, 10.82], [-4.61, 1.88, 11.12], [-4.61, 3.61, 11.35], [-4.61, 3.77, 13.01], [-6.45, 1.82, 13.61], [-6.45, 1.65, 15.27], [-6.45, 3.82, 15.5], [-4.61, 1.95, 15.8], [-6.45, 1.95, 17.62], [-4.61, 0.08, 17.93], [-4.61, 2.25, 18.15], [-4.61, 2.08, 19.82], [-6.45, 0.13, 20.42], [-6.45, 0.26, 22.07], [-6.45, 1.99, 22.34], [-4.61, 3.88, 22.64], [-6.44, 3.84, 24.58], [-4.62, 1.84, 24.92], [-4.61, 3.56, 25.13], [-4.63, 3.7, 26.83], [-2.77, 0.11, 6.79], [-2.77, 0.28, 8.44], [-2.77, 2.02, 8.66], [-0.93, 3.89, 8.98], [-2.77, 0.0, 10.82], [-0.93, 1.88, 11.12], [-0.92, 3.61, 11.35], [-0.92, 3.77, 13.01], [-2.77, 1.82, 13.61], [-2.77, 1.65, 15.27], [-2.77, 3.82, 15.5], [-0.92, 1.95, 15.8], [-2.77, 1.95, 17.62], [-0.92, 0.08, 17.93], [-0.92, 2.25, 18.15], [-0.92, 2.08, 19.82], [-2.77, 0.13, 20.42], [-2.78, 0.28, 22.07], [-2.76, 2.01, 22.34], [-0.92, 0.02, 22.72], [-2.81, 3.9, 24.59], [-0.92, 1.96, 24.84], [-0.92, 3.69, 24.99], [-0.91, 0.09, 26.66], [-13.83, 0.11, 6.79], [-13.83, 0.28, 8.44], [-13.83, 2.02, 8.66], [-11.99, 3.89, 8.98], [-13.83, 0.0, 10.82], [-11.99, 1.88, 11.12], [-11.98, 3.61, 11.35], [-11.98, 3.77, 13.01], [-13.83, 1.82, 13.61], [-13.83, 1.65, 15.27], [-13.83, 3.82, 15.5], [-11.98, 1.95, 15.8], [-13.83, 1.95, 17.62], [-11.98, 0.08, 17.93], [-11.98, 2.25, 18.15], [-11.98, 2.08, 19.82], [-13.83, 0.13, 20.42], [-13.82, 0.28, 22.07], [-13.83, 2.02, 22.33], [-11.98, 3.89, 22.64], [-13.79, 0.03, 24.58], [-11.98, 1.9, 24.96], [-11.98, 3.63, 25.14], [-11.99, 3.84, 26.83], [-10.88, 2.8, 44.41], [-11.84, 0.85, 43.86], [-14.16, 2.8, 43.87], [-8.89, 2.8, 43.47], [-9.85, 0.85, 42.78], [-12.41, 0.86, 41.7], [-13.4, 2.8, 41.05], [-8.2, 2.8, 40.81], [-10.39, 0.87, 40.63], [-11.37, 2.82, 39.98], [-13.87, 2.77, 38.83], [-7.49, 2.7, 38.1], [-9.67, 0.85, 37.93], [-11.86, 2.89, 37.75], [-12.86, 0.87, 37.03], [-7.97, 2.77, 35.79], [-8.97, 0.75, 35.07], [-11.16, 2.8, 34.89], [-13.34, 0.94, 34.71], [-6.96, 0.87, 33.99], [-9.47, 0.84, 32.88], [-10.45, 2.8, 32.15], [-12.62, 0.84, 32.02], [-7.43, 0.87, 31.77], [-8.42, 2.82, 31.17], [-10.98, 2.83, 30.02], [-11.89, 0.83, 29.25], [-14.05, 2.7, 29.07], [-8.91, 2.86, 28.94], [-9.86, 0.92, 28.53], [-3.5, 0.85, 44.41], [-4.47, 2.8, 43.86], [-6.78, 0.85, 43.87], [-1.52, 0.85, 43.47], [-2.47, 2.8, 42.78], [-5.04, 2.81, 41.7], [-6.03, 0.85, 41.05], [-0.82, 0.85, 40.81], [-3.01, 2.82, 40.63], [-4.0, 0.87, 39.98], [-6.49, 0.82, 38.83], [-0.12, 0.75, 38.1], [-2.3, 2.8, 37.93], [-4.48, 0.94, 37.75], [-5.48, 2.82, 37.03], [-0.6, 0.82, 35.79], [-1.6, 2.7, 35.07], [-3.78, 0.85, 34.89], [-5.97, 2.89, 34.71], [-14.34, 2.82, 33.99], [-2.09, 2.74, 32.87], [-3.08, 0.8, 32.15], [-5.24, 2.79, 32.02], [-0.06, 2.76, 31.77], [-1.04, 0.79, 31.16], [-3.61, 0.79, 30.02], [-4.51, 2.78, 29.25], [-6.67, 0.92, 29.08], [-1.54, 0.77, 28.93], [-2.49, 2.7, 28.52]], "relaxed_positions_A": [[-10.14, 0.11, 6.79], [-10.14, 0.28, 8.44], [-10.14, 2.02, 8.66], [-8.3, 3.89, 8.98], [-10.14, 0.0, 10.82], [-8.3, 1.88, 11.12], [-8.3, 3.61, 11.35], [-8.3, 3.77, 13.01], [-10.14, 1.82, 13.61], [-10.14, 1.65, 15.27], [-10.14, 3.82, 15.5], [-8.3, 1.95, 15.8], [-10.14, 1.95, 17.62], [-8.3, 0.08, 17.93], [-8.3, 2.25, 18.15], [-8.3, 2.08, 19.82], [-10.14, 0.13, 20.42], [-10.14, 0.29, 22.08], [-10.14, 2.03, 22.3], [-8.29, 3.88, 22.6], [-10.13, 3.87, 24.44], [-8.29, 1.79, 24.68], [-8.29, 3.52, 24.9], [-8.26, 3.6, 26.59], [-6.45, 0.11, 6.79], [-6.45, 0.28, 8.44], [-6.46, 2.02, 8.66], [-4.61, 3.89, 8.98], [-6.46, 0.0, 10.82], [-4.61, 1.88, 11.12], [-4.61, 3.61, 11.35], [-4.61, 3.77, 13.01], [-6.45, 1.82, 13.61], [-6.45, 1.65, 15.27], [-6.45, 3.82, 15.5], [-4.61, 1.95, 15.8], [-6.45, 1.95, 17.62], [-4.61, 0.08, 17.93], [-4.61, 2.25, 18.15], [-4.61, 2.08, 19.82], [-6.45, 0.13, 20.42], [-6.45, 0.29, 22.08], [-6.45, 2.02, 22.3], [-4.61, 3.9, 22.62], [-6.44, 3.85, 24.4], [-4.62, 1.86, 24.79], [-4.61, 3.6, 24.99], [-4.65, 3.74, 26.67], [-2.77, 0.11, 6.79], [-2.77, 0.28, 8.44], [-2.77, 2.02, 8.66], [-0.93, 3.89, 8.98], [-2.77, 0.0, 10.82], [-0.93, 1.88, 11.12], [-0.92, 3.61, 11.35], [-0.92, 3.77, 13.01], [-2.77, 1.82, 13.61], [-2.77, 1.65, 15.27], [-2.77, 3.82, 15.5], [-0.92, 1.95, 15.8], [-2.77, 1.95, 17.62], [-0.92, 0.08, 17.93], [-0.92, 2.25, 18.15], [-0.92, 2.08, 19.82], [-2.77, 0.13, 20.42], [-2.77, 0.3, 22.08], [-2.77, 2.04, 22.3], [-0.92, 0.04, 22.63], [-2.79, 3.9, 24.44], [-0.92, 1.95, 24.76], [-0.91, 3.71, 24.92], [-0.88, 0.06, 26.58], [-13.83, 0.11, 6.79], [-13.83, 0.28, 8.44], [-13.83, 2.02, 8.66], [-11.99, 3.89, 8.98], [-13.83, 0.0, 10.82], [-11.99, 1.88, 11.12], [-11.98, 3.61, 11.35], [-11.98, 3.77, 13.01], [-13.83, 1.82, 13.61], [-13.83, 1.65, 15.27], [-13.83, 3.82, 15.5], [-11.98, 1.95, 15.8], [-13.83, 1.95, 17.62], [-11.98, 0.08, 17.93], [-11.98, 2.25, 18.15], [-11.98, 2.08, 19.82], [-13.83, 0.13, 20.42], [-13.82, 0.31, 22.08], [-13.82, 2.04, 22.29], [-11.98, 3.92, 22.63], [-13.8, 0.01, 24.4], [-11.97, 1.91, 24.81], [-11.98, 3.66, 24.99], [-12.04, 3.85, 26.67], [-10.85, 2.81, 44.6], [-11.82, 0.86, 44.04], [-14.13, 2.82, 44.05], [-8.87, 2.82, 43.65], [-9.82, 0.86, 42.96], [-12.39, 0.87, 41.88], [-13.38, 2.81, 41.23], [-8.17, 2.81, 40.99], [-10.36, 0.88, 40.81], [-11.35, 2.84, 40.16], [-13.84, 2.79, 39.01], [-7.47, 2.72, 38.29], [-9.65, 0.86, 38.11], [-11.83, 2.9, 37.93], [-12.83, 0.88, 37.21], [-7.95, 2.79, 35.97], [-8.95, 0.76, 35.25], [-11.13, 2.81, 35.07], [-13.32, 0.95, 34.9], [-6.94, 0.88, 34.17], [-9.45, 0.85, 32.97], [-10.49, 2.8, 32.24], [-12.64, 0.85, 32.06], [-7.41, 0.88, 31.87], [-8.43, 2.82, 31.17], [-11.0, 2.82, 30.01], [-11.96, 0.84, 29.21], [-14.09, 2.74, 28.99], [-8.94, 2.86, 28.91], [-9.93, 0.92, 28.33], [-3.48, 0.86, 44.6], [-4.44, 2.81, 44.04], [-6.76, 0.86, 44.05], [-1.5, 0.87, 43.65], [-2.45, 2.82, 42.96], [-5.01, 2.82, 41.88], [-6.01, 0.86, 41.23], [-0.8, 0.86, 40.99], [-2.99, 2.83, 40.81], [-3.97, 0.88, 40.16], [-6.47, 0.83, 39.01], [-0.09, 0.76, 38.29], [-2.28, 2.81, 38.11], [-4.46, 0.95, 37.93], [-5.46, 2.83, 37.21], [-0.58, 0.83, 35.97], [-1.58, 2.72, 35.25], [-3.76, 0.86, 35.07], [-5.94, 2.9, 34.9], [-14.32, 2.83, 34.17], [-2.08, 2.78, 32.97], [-3.11, 0.84, 32.24], [-5.26, 2.81, 32.06], [-0.04, 2.79, 31.87], [-1.06, 0.83, 31.16], [-3.63, 0.84, 30.01], [-4.58, 2.82, 29.21], [-6.71, 0.92, 28.99], [-1.56, 0.81, 28.9], [-2.56, 2.74, 28.33]], "largest_force_eV_per_A": 0.056}, "notes_on_the_results": {"warnings": ["The slab of Sm₂O₂S carries a field, by which its levels are put 0.22 eV higher at the interface than in its middle. The values are less sure for that.", "In the slab of Sm₂O₂S, the elements' potentials have shifted from the bulk's by amounts that differ by 0.28 eV, and their mean places its edges.", "In r²SCAN's narrower gaps the two crystals' bands overlap, so charge that passes between them may make the offsets too small."]}, "run_times": ["structure search with the learned potential PET-MAD and D3 (156 atoms): 355 s on 16 vCPUs (AMD EPYC).", "r²SCAN+rVV10 potentials and edges of a bulk crystal in our DFT code, 2 runs (5 to 16 atoms): 6 to 7 s each on 16 vCPUs (AMD EPYC).", "HSE06 band edges of a bulk crystal in our DFT code (16 atoms): 13 s on 16 vCPUs (Intel Xeon).", "HSE06 band edges of a bulk crystal in our DFT code (5 atoms): 22 s on 16 vCPUs (AMD EPYC).", "r²SCAN+rVV10 relaxation of a slab in our DFT code, 3 runs (60 to 156 atoms): 107 to 636 s each on 16 vCPUs (AMD EPYC, Intel Xeon).", "r²SCAN+rVV10 single point of a slab in our DFT code, 3 runs (60 to 156 atoms): 44 to 306 s each on 16 vCPUs (Intel Xeon)."]}